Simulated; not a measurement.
{"property": "local vibrational modes of a defect", "host": "θ-Al₂O₃", "formula": "Al2O3", "defect": "N on a site of O paired with N on a site of O", "symbol": "N_O–N_O", "charge": "+2", "space_group_of_the_host": "C2/m", "series": ["Local modes of N on a site of O paired with another defect, in θ-Al₂O₃", "Local modes of N_O–N_O in θ-Al₂O₃, by charge", "Local modes of N_O–N_O(+2) across hosts"], "method": "Every value is calculated by DFT, and not measured, in the plane-wave PAW program VASP 6.6.1, and is in the meta-GGA r²SCAN unless it's under another method's name. The cell has 100 sites, on the lattice of r²SCAN in our DFT code, with one mean-value k-point, a cutoff of 500 eV and the PAW files Al, N_GW_new and O_GW_new. Its charge has a uniform background, and its forces no correction for that. Each run began with a rough one in PBEsol, from neutral atoms, whose mismatch in charge can set off a BRMIX warning there. The form and spin that it starts from were the lowest at this charge in HSE06, in a search of many sites, shapes and spins in our DFT code, on an earlier build, in which this charge is stable for some Fermi levels. That leaves out states whose carrier spreads into the host's bands. Such a search misses a lower form in about 4% of cases. r²SCAN relaxed that start, and moved each light atom (N#2 and N#1) by ±0.02 Å along three axes. The other force constants began as the perfect supercell's in r²SCAN, with guessed springs for new bonds. Those that a local mode needs were then calculated, by further moves along it, until at least 95% of it lay along calculated moves. That analysis is by our own code. To compare methods, the screened hybrid HSE06 and the GGAs PBEsol and RPBE were each set to relax the defect in that cell, and to move it there along the highest of those modes, up to three (only the highest of a degenerate set), allowing for a small change in their shape. All keep that one lattice. Each method's own would change its values. There is no dispersion term, spin–orbit coupling, temperature or zero-point expansion of the lattice.", "lab_check": "For modes of heavier atoms, r²SCAN passed a check against 45 measured lines in semiconductors, with none in an oxide. It found no mode for one. Its harmonic values of the rest were 2.0% off on average and 9% at worst, and its changes between defects in one host were 8% off, with the right sign in 269 of the 270 that were over 3%. HSE06 was about 2% off, and PBEsol and RPBE 3 to 4% too low. Over both H and heavier atoms, 45 isotope shifts were 4.6% off. Most of the measured lines were read in abstracts, reviews and tables, and no mode in a gap of the host's bands was among them.", "known_error": "In 95 defects in oxides, nitrides and other crystals with wide gaps, a cell of about twice this size changed local modes by 0.5% on average and 2.6% at most, but for one that relaxed otherwise. A 2×2×2 k-mesh changed those of about 120 defects by 0.2% on average and 3% at most. Harder PAW files at 950 eV changed 115 defects' modes by 0.5% on average and 7% at most. Moving every atom changed three defects' by at most 0.2%. A mode near a band's edge can count as local in one cell and not in another, and one can be missed if it's weakly localised, above all in a gap, or if it lies mostly on a displaced neighbour. Under 1,000 cm⁻¹ HSE06's values, which come from its forces, are now and then rough. ", "definitions": "A local mode here lies outside the perfect crystal's phonon bands (over 1% above their top, or in a gap and 2.5% clear of them), and has at least 30% of its kinetic energy on the light atoms and their neighbours. The defect's other atoms may have modes of their own, which are given apart, and only where they were calculated and lie over 2% above the bands. The point group is that of the atoms within about 3 Å of the defect, to 0.05 Å. Modes that it makes degenerate are given as one, at their mean, since the cell's shape and its k-points can split them, and can lower the point group too. Wavenumbers are harmonic unless they're called anharmonic, and are for each element's commonest isotope. Whether a mode shows in infrared absorption or Raman scattering isn't calculated. A light atom's force constants and own wavenumbers are with every other atom held, along its three principal axes, and aren't lines of a spectrum. Its quartiles are those of the wavenumbers among which its kinetic energy along that axis is shared once all atoms move. Inside the host's bands these are rough, since they rest mostly on the perfect crystal's force constants, and are no sharp lines. A small v is a vacancy.", "structure_in_r²SCAN": {"shape": "One N lies 0.95 Å from a 3-fold site of O, with 1 N at 1.27 Å and 2 Al at 1.92 to 2.12 Å. One N lies 0.95 Å from a 3-fold site of O, with 1 N at 1.27 Å and 2 Al at 1.93 to 2.12 Å. Those two atoms are 1.27 Å apart.", "point_group": "Ci", "atoms_Å": {"N#1": "0.000 0.000 0.000", "N#2": "1.190 0.311 -0.298", "Al#3": "-1.049 -0.526 -1.526", "Al#4": "2.240 0.837 1.228", "Al#5": "-0.871 1.015 1.648", "Al#6": "2.062 -0.703 -1.946"}, "largest_force_left_eV/Å": 0.005}, "electrons_in_r²SCAN": {"net_spin_μB": 0, "least_gap_within_one_spin_at_the_k_point_eV": 1.55, "energies_of_other_net_spins_above_it_unrelaxed_eV": {"2 μB": 0.74}}, "top_of_the_host's_phonon_bands_in_r²SCAN": "955 cm⁻¹, from the force constants of a perfect cell of 190 sites. Those lack the long-range field of the longest longitudinal optical waves, which may lie higher, or in a gap. Without that field a gap among the optical bands can also close, and a mode in it then isn't listed.", "local_modes": [{"r²SCAN_wavenumber_cm⁻¹": 1502, "degeneracy": 1, "lies": "57% above the host's phonon bands", "motion": "It mainly stretches N#1–N#2.", "shares_of_its_kinetic_energy": {"N#1": 0.5, "N#2": 0.5}, "moves_for_a_longest_of_1": {"N#1": "-0.95 -0.25 0.17", "N#2": "0.95 0.25 -0.17"}, "changes_of_bonds_with_those_moves": {"N#1–N#2": 2.0, "N#2–Al#4": -0.46, "N#2–Al#6": -0.41, "N#1–Al#3": -0.46, "N#1–Al#5": -0.41}, "isotopes_in_r²SCAN": [{"change": "¹⁵N in place of ¹⁴N at N#2 and N#1", "wavenumber_cm⁻¹": 1452, "shift_cm⁻¹": -50.8}], "by_method_cm⁻¹": {"r²SCAN": 1502, "HSE06": 1601, "PBEsol": 1489, "RPBE": 1464}, "methods'_range_as_%_of_their_mean": 9.1}], "light_atoms_in_r²SCAN": [{"atom": "N#2", "neighbours_Å": {"N#1": 1.265, "Al#4": 1.925, "Al#6": 2.123}, "principal_axes": [{"axis": "-0.96 -0.24 0.13", "force_constant_eV/Å²": 61.8, "own_wavenumber_cm⁻¹": 1095, "quartiles_cm⁻¹": [350, 810, 1500]}, {"axis": "0.06 0.26 0.96", "force_constant_eV/Å²": 21.3, "own_wavenumber_cm⁻¹": 644, "quartiles_cm⁻¹": [520, 670, 770]}, {"axis": "-0.27 0.93 -0.24", "force_constant_eV/Å²": 10.0, "own_wavenumber_cm⁻¹": 442, "quartiles_cm⁻¹": [310, 420, 510]}]}, {"atom": "N#1", "neighbours_Å": {"N#2": 1.265, "Al#3": 1.925, "Al#5": 2.122}, "principal_axes": [{"axis": "-0.96 -0.24 0.13", "force_constant_eV/Å²": 61.8, "own_wavenumber_cm⁻¹": 1095, "quartiles_cm⁻¹": [350, 820, 1500]}, {"axis": "0.06 0.26 0.96", "force_constant_eV/Å²": 21.4, "own_wavenumber_cm⁻¹": 644, "quartiles_cm⁻¹": [520, 670, 770]}, {"axis": "-0.27 0.93 -0.24", "force_constant_eV/Å²": 10.0, "own_wavenumber_cm⁻¹": 442, "quartiles_cm⁻¹": [310, 420, 510]}]}], "bonds_by_method_Å": {"N#1–N#2": {"r²SCAN": 1.265, "HSE06": 1.252, "PBEsol": 1.268, "RPBE": 1.275}}, "host_crystal": {"primitive_cell_Å": ["0.0000 2.9100 0.0000", "-1.3533 0.0000 5.4554", "5.9045 -1.4550 -0.0128"], "supercell_matrices": {"100 sites": [[-2, 1, 1], [-3, -1, -1], [0, -2, 0]]}}, "run_times": ["r²SCAN relaxation, force constants and local modes, in VASP, in the small cell (100 atoms): 1,664 s on 16 vCPUs (AMD EPYC).", "HSE06 relaxation and displacements, in VASP, in the small cell (100 atoms): 1,203 s on 32 vCPUs (Intel Xeon).", "PBEsol relaxation and displacements, in VASP, in the small cell (100 atoms): 364 s on 16 vCPUs (AMD EPYC).", "RPBE relaxation and displacements, in VASP, in the small cell (100 atoms): 235 s on 16 vCPUs (AMD EPYC).", "r²SCAN single point at another spin, in VASP, in the small cell (100 atoms): 153 s on 16 vCPUs (AMD EPYC)."]}